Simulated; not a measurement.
{"formula": "BaGeB2S6", "space_group": "P1", "property": "elastic stiffness", "method": {"name": "r²SCAN, from the stresses under strains of about 1% with the atoms relaxed, at 0 K", "program": "dft", "known_error": "In our tests of r²SCAN on semiconductors and insulators without moments, the bulk modulus was typically 6% from the measured one (167 crystals), and the shear modulus 4%, mostly too high (57)."}, "notes": ["The constants are the independent ones, in Voigt's notation, with x along a and y in the plane of a and b.", "The first three moduli are a polycrystal's, as Hill's means of Reuss's and Voigt's bounds, and they give the sound speeds and the Debye temperature. The hydrostatic bulk modulus is a single crystal's, in the limit of zero pressure. The minimum conductivity is Cahill's estimate of what vibrations alone would carry in the same solid fully disordered, at high temperature, and isn't the crystal's.", "An elastically stable crystal can still have unstable vibrations.", "The remaining notes are on the crystal's structure and ground state.", "The gap in r²SCAN is typically 20 to 30% too narrow, by our tests."], "values": {"bulk_modulus_GPa": 48.4, "shear_modulus_GPa": 29.4, "young_modulus_GPa": 73.3, "poisson_ratio": 0.25, "elastically_stable": true, "elastic_constants_GPa": {"C11": 114, "C12": 20.6, "C13": 29.6, "C22": 102, "C23": 16.1, "C33": 94.4, "C44": 24.9, "C55": 40.3, "C66": 17.4, "C14": 0.2, "C15": 1.0, "C16": -2.5, "C24": 6.4, "C25": 1.6, "C26": 3.7, "C34": 5.9, "C35": -4.8, "C36": 1.6, "C45": 6.2, "C46": 7.5, "C56": 1.9}, "density_g_per_cm3": 3.54, "hydrostatic_bulk_modulus_GPa": 47.6, "bulk_modulus_bounds_GPa": [47.6, 49.2], "shear_modulus_bounds_GPa": [26.0, 32.8], "universal_anisotropy_index": 1.3, "bulk_over_shear_modulus": 1.65, "young_moduli_along_x_y_z_GPa": [101, 95.0, 83.4], "linear_compressibilities_along_x_y_z_per_TPa": [5.31, 7.75, 7.93], "longitudinal_sound_speed_km_per_s": 4.97, "transverse_sound_speed_km_per_s": 2.88, "mean_sound_speed_km_per_s": 3.2, "debye_temperature_K": 351, "minimum_lattice_thermal_conductivity_W_per_m_K": 0.81}, "structure": {"cell": {"a": 5.808, "b": 5.972, "c": 6.098, "alpha": 103.01, "beta": 98.23, "gamma": 100.74}, "sites": [["Ba", "1a", 0, 0, 0], ["Ge", "1a", 0.5357, 0.7843, 0.3986], ["B", "1a", 0.3787, 0.5214, 0.799], ["B", "1a", 0.8047, 0.3826, 0.5618], ["S", "1a", 0.108, 0.2837, 0.5994], ["S", "1a", 0.2628, 0.562, 0.0903], ["S", "1a", 0.4233, 0.8278, 0.7372], ["S", "1a", 0.6011, 0.1292, 0.3068], ["S", "1a", 0.6758, 0.4229, 0.8352], ["S", "1a", 0.8702, 0.6635, 0.451]], "relaxed_in": "r²SCAN", "starting_structure": "a guess, made by putting other elements into another crystal's structure, and relaxing or resizing it with learned potentials"}, "ground_state": {"method": "r²SCAN", "program": "dft", "energy_above_hull_meV_per_atom": 0, "magnetic_order": "none"}, "run_times": {"this_property": ["r²SCAN relaxation in a fixed cell for the elastic constants, 13 runs (10 atoms, 120 k-points): from 13 s (2 steps) to 29 s (5 steps) on 16 vCPUs (AMD EPYC), summing to 4.8 min."]}}